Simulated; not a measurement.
{"property": "local vibrational modes of a defect", "host": "α-Al₂O₃", "formula": "Al2O3", "defect": "Cl on a site of O paired with an interstitial H", "symbol": "Cl_O–H_i", "charge": "+2", "space_group_of_the_host": "R-3c", "series": ["Local modes of an interstitial H paired with another defect, in α-Al₂O₃", "Local modes of Cl_O–H_i in α-Al₂O₃, by charge", "Local modes of Cl_O–H_i(+2) across hosts"], "method": "Every value is calculated by DFT, and not measured, in the plane-wave PAW program VASP 6.6.1, and is in the meta-GGA r²SCAN unless it's under another method's name. The cell has 80 sites, on the lattice of r²SCAN in our DFT code, with one mean-value k-point, a cutoff of 500 eV and the PAW files Al, Cl_GW, H_GW and O_GW_new. Its charge has a uniform background, and its forces no correction for that. Each run began with a rough one in PBEsol, from neutral atoms, whose mismatch in charge can set off a BRMIX warning there. The form and spin that it starts from were the lowest at this charge in HSE06, in a search of many sites, shapes and spins in our DFT code, on an earlier build, in which this charge is stable for some Fermi levels. That leaves out states whose carrier spreads into the host's bands. Such a search misses a lower form in about 4% of cases. r²SCAN relaxed that start, and moved the light atom (H#1) by ±0.02 Å along three axes. The other force constants began as the perfect supercell's in r²SCAN, with guessed springs for new bonds. Those that a local mode needs were then calculated, by further moves along it, until at least 95% of it lay along calculated moves. That analysis is by our own code. To compare methods, the screened hybrid HSE06 and the GGAs PBEsol and RPBE were each set to relax the defect in that cell, and to move it there along the highest of those modes, up to three (only the highest of a degenerate set), allowing for a small change in their shape. All keep that one lattice. Each method's own would change its values. A stretch's anharmonic levels solve Schrödinger's equation on r²SCAN's curve along that mode alone. That leaves out its coupling to bends, rotation and the neighbours' own motion, which matters most for H between two atoms or in a strong hydrogen bond. There is no dispersion term, spin–orbit coupling, temperature or zero-point expansion of the lattice.", "lab_check": "For modes of H, r²SCAN passed a check against 43 measured lines, mostly stretches, in Si, Ge, III–V and II–VI compounds and oxides. Taking the anharmonic fundamental where one is given, it was 3.3% off on average and 12% at worst, and its changes between defects in one host were 15% off, with the right sign in all 61 that were over 3%. Ten of those stretches have only a harmonic value, which was 5% too high on average. With the same anharmonic shifts, HSE06 was about 4% off (mostly too high), PBEsol 6% (mostly too low) and RPBE 3%. Over both H and heavier atoms, 45 isotope shifts were 4.6% off. Most of the measured lines were read in abstracts, reviews and tables, and no mode in a gap of the host's bands was among them.", "known_error": "In 95 defects in oxides, nitrides and other crystals with wide gaps, a cell of about twice this size changed local modes by 0.5% on average and 2.6% at most, but for one that relaxed otherwise. A 2×2×2 k-mesh changed those of about 120 defects by 0.2% on average and 3% at most. Harder PAW files at 950 eV changed 115 defects' modes by 0.5% on average and 7% at most. Moving every atom changed three defects' by at most 0.2%. A mode near a band's edge can count as local in one cell and not in another, and one can be missed if it's weakly localised, above all in a gap, or if it lies mostly on a displaced neighbour. Under 1,000 cm⁻¹ HSE06's values, which come from its forces, are now and then rough. ", "definitions": "A local mode here lies outside the perfect crystal's phonon bands (over 1% above their top, or in a gap and 2.5% clear of them), and has at least 30% of its kinetic energy on the light atoms and their neighbours. The defect's other atoms may have modes of their own, which are given apart, and only where they were calculated and lie over 2% above the bands. The point group is that of the atoms within about 3 Å of the defect, to 0.05 Å. Modes that it makes degenerate are given as one, at their mean, since the cell's shape and its k-points can split them, and can lower the point group too. Wavenumbers are harmonic unless they're called anharmonic, and are for each element's commonest isotope. Whether a mode shows in infrared absorption or Raman scattering isn't calculated. A light atom's force constants and own wavenumbers are with every other atom held, along its three principal axes, and aren't lines of a spectrum. Its quartiles are those of the wavenumbers among which its kinetic energy along that axis is shared once all atoms move. Inside the host's bands these are rough, since they rest mostly on the perfect crystal's force constants, and are no sharp lines. A small v is a vacancy.", "structure_in_r²SCAN": {"shape": "One Al lies between the sites, with 6 O at 1.80 to 2.11 Å. One H lies between the sites, with 1 O at 0.99 Å. One Cl lies on a 4-fold site of O, with 3 Al at 2.12 to 2.21 Å, 6 O at 2.64 to 2.71 Å and 1 H at 2.66 Å. A 6-fold site of Al is empty, 1.55 Å from the Al, 1.44 Å from the H and 1.86 Å from the Cl.", "point_group": "C1", "atoms_Å": {"H#1": "0.000 0.000 0.000", "O#2": "0.608 -0.114 -0.769", "Al#3": "-0.130 1.348 2.144", "Cl#4": "0.645 2.516 -0.584", "O#5": "-0.981 -0.080 1.428"}, "largest_force_left_eV/Å": 0.009}, "electrons_in_r²SCAN": {"net_spin_μB": 0, "least_gap_within_one_spin_at_the_k_point_eV": 7.44, "energies_of_other_net_spins_above_it_unrelaxed_eV": {"2 μB": 7.84}}, "top_of_the_host's_phonon_bands_in_r²SCAN": "877 cm⁻¹, from the force constants of a perfect cell of 190 sites. Those lack the long-range field of the longest longitudinal optical waves, which may lie higher, or in a gap. Without that field a gap among the optical bands can also close, and a mode in it then isn't listed.", "local_modes": [{"r²SCAN_wavenumber_cm⁻¹": 3308, "degeneracy": 1, "lies": "277% above the host's phonon bands", "motion": "It mainly stretches O#2–H#1.", "shares_of_its_kinetic_energy": {"H#1": 0.94, "O#2": 0.06}, "moves_for_a_longest_of_1": {"H#1": "-0.62 0.15 0.77", "O#2": "0.04 -0.01 -0.05"}, "changes_of_bonds_with_those_moves": {"H#1–O#2": 1.06}, "direction_of_H#1's_move": "39° from the c axis", "isotopes_in_r²SCAN": [{"change": "D in place of H at H#1", "wavenumber_cm⁻¹": 2409, "shift_cm⁻¹": -899.2, "ratio_of_H's_to_D's": 1.373}, {"change": "¹⁸O in place of ¹⁶O at O#2", "wavenumber_cm⁻¹": 3298, "shift_cm⁻¹": -10.6}], "anharmonic_in_r²SCAN": {"fundamental_cm⁻¹": "not given, as the stretch pulls on the neighbours too hard for one coordinate to describe it, which makes its harmonic value rough too", "change_in_O#2–H#1_in_Å_and_energy_in_eV": ["-0.264 2.888", "-0.132 0.477", "0.000 0.000", "0.132 0.236", "0.264 0.675", "0.396 1.089", "0.527 1.398"]}, "by_method_cm⁻¹": {"r²SCAN": 3308, "HSE06": 3389, "PBEsol": 3056, "RPBE": 3193}, "methods'_range_as_%_of_their_mean": 10.3}, {"r²SCAN_wavenumber_cm⁻¹": 1264, "degeneracy": 1, "lies": "44% above the host's phonon bands", "motion": "H#1 moves across its bond to O#2: a bend, or wag.", "shares_of_its_kinetic_energy": {"H#1": 0.94, "O#2": 0.04}, "moves_for_a_longest_of_1": {"H#1": "-0.76 -0.35 -0.55"}, "direction_of_H#1's_move": "57° from the c axis", "isotopes_in_r²SCAN": [{"change": "D in place of H at H#1", "wavenumber_cm⁻¹": 934, "shift_cm⁻¹": -330.1, "ratio_of_H's_to_D's": 1.353}, {"change": "¹⁸O in place of ¹⁶O at O#2", "wavenumber_cm⁻¹": 1262, "shift_cm⁻¹": -2.4}], "by_method_cm⁻¹": {"r²SCAN": 1264, "HSE06": 1265, "PBEsol": 1239, "RPBE": 1241}, "methods'_range_as_%_of_their_mean": 2.1}, {"r²SCAN_wavenumber_cm⁻¹": 970, "degeneracy": 1, "lies": "11% above the host's phonon bands", "motion": "H#1 moves across its bond to O#2: a bend, or wag.", "shares_of_its_kinetic_energy": {"H#1": 0.82, "O#2": 0.06}, "moves_for_a_longest_of_1": {"H#1": "0.20 -0.93 0.31", "O#2": "0.00 0.06 -0.03"}, "direction_of_H#1's_move": "72° from the c axis", "isotopes_in_r²SCAN": [{"change": "D in place of H at H#1", "no_value": "It then mixes with other modes, or no longer counts as local."}, {"change": "¹⁸O in place of ¹⁶O at O#2", "wavenumber_cm⁻¹": 966, "shift_cm⁻¹": -3.4}], "by_method_cm⁻¹": {"r²SCAN": 970, "HSE06": 971, "PBEsol": 961, "RPBE": 964}, "methods'_range_as_%_of_their_mean": 1.0}], "light_atoms_in_r²SCAN": [{"atom": "H#1", "neighbours_Å": {"O#2": 0.987}, "nearest_N_O_or_F_that_it_faces": "O#5, at 1.73 Å from it and 2.71 Å from O#2, with an angle of 170° at the H", "principal_axes": [{"axis": "-0.62 0.15 0.77", "force_constant_eV/Å²": 38.2, "own_wavenumber_cm⁻¹": 3211, "quartiles_cm⁻¹": [3310, 3310, 3310]}, {"axis": "0.76 0.35 0.54", "force_constant_eV/Å²": 5.65, "own_wavenumber_cm⁻¹": 1235, "quartiles_cm⁻¹": [1260, 1260, 1260]}, {"axis": "0.19 -0.92 0.33", "force_constant_eV/Å²": 3.12, "own_wavenumber_cm⁻¹": 917, "quartiles_cm⁻¹": [970, 970, 970]}], "harmonic_zero_point_energy_saved_by_D_meV": 95}], "bonds_by_method_Å": {"H#1–O#2": {"r²SCAN": 0.987, "HSE06": 0.983, "PBEsol": 1.009, "RPBE": 0.995}, "H#1···O#5": {"r²SCAN": 1.734, "HSE06": 1.733, "PBEsol": 1.677, "RPBE": 1.699}}, "host_crystal": {"primitive_cell_Å": ["-4.7596 0.0000 0.0000", "2.3798 -4.1219 0.0000", "-2.3798 1.3740 4.3321"], "supercell_matrices": {"80 sites": [[-2, -2, 0], [-2, 0, 0], [0, 0, -2]]}}, "run_times": ["r²SCAN relaxation, force constants and local modes, in VASP, in the small cell (81 atoms): 2,187 s on 16 vCPUs (AMD EPYC).", "HSE06 relaxation and displacements, in VASP, in the small cell (81 atoms): 1,033 s on 16 vCPUs (AMD EPYC).", "PBEsol relaxation and displacements, in VASP, in the small cell (81 atoms): 319 s on 16 vCPUs (AMD EPYC).", "RPBE relaxation and displacements, in VASP, in the small cell (81 atoms): 220 s on 16 vCPUs (Intel Xeon).", "r²SCAN single point at another spin, in VASP, in the small cell (81 atoms): 202 s on 16 vCPUs (AMD EPYC)."]}